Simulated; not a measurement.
{"formula": "Y2VB6", "space_group": "P6/mmm", "property": "plasma frequency and Fermi velocity", "method": {"name": "r²SCAN", "program": "The DFT code and BoltzTraP2 26.3.1", "known_error": "In our tests on 28 metals, its plasma frequencies missed the measured ones by 13% in the median and were mostly too high, most of all in the magnets Fe and FeSn, at 1.7 and 2.6 times the measured."}, "notes": ["BoltzTraP2 interpolated the bands from 231 irreducible k-points. The sums over the Fermi surface are at 300 K, without spin–orbit coupling. The plasma frequency is Drude's, unscreened. All electrons are taken to have one mean free path λ, which isn't calculated. Correlations that make electrons heavier are left out.", "These are the figures of the magnetic order that is given, and can change much with that order.", "The remaining notes are on the crystal's structure and ground state.", "r²SCAN can give a metal moments that are too large, or that the real one lacks, and can choose the wrong order."], "structure": {"cell": {"a": 5.533, "c": 3.626}, "sites": [["Y", "2c", "1/3", "2/3", 0], ["V", "1a", 0, 0, 0], ["B", "6k", 0.3156, 0, 0.5]], "relaxed_in": "r²SCAN", "starting_structure": "a guess, made by putting other elements into a known structure and scaling its cell"}, "values": {"plasma_frequency_eV": 3.2, "rms_fermi_velocity_1e5_m_per_s": 4.56, "resistivity_times_mean_free_path_1e-16_ohm_m2": 23.7, "lowest_plasma_frequency_eV": 2.99, "highest_plasma_frequency_eV": 3.3, "resistivity_times_mean_free_path_along_best_axis_1e-16_ohm_m2": 21.4, "resistivity_times_mean_free_path_along_worst_axis_1e-16_ohm_m2": 30.2}, "ground_state": {"method": "r²SCAN", "program": "dft", "energy_above_hull_meV_per_atom": 105, "magnetic_order": "antiferromagnetic"}, "notes_on_the_results": {"notes": ["The plasma frequency is 3.30 eV in the ab plane and 2.99 along c, with a root mean square of 3.20. On their own k-mesh, these sums have 0.20 states per eV and atom at the Fermi level.", "The resistivity times λ is 21.4 × 10⁻¹⁶ Ω m² in the ab plane and 30.2 along c, with a harmonic mean of 23.7."]}, "run_times": {"this_property": ["r²SCAN single point with band energies, 5 runs (18 atoms, 567 k-points, spin-polarised): from 10 s (bands at 48 k-points) to 25 s (bands at 320 k-points) on 16 vCPUs (AMD EPYC), summing to 89 s.", "BoltzTraP2, band interpolation and Boltzmann transport, 3 runs (18 atoms, 8 bands): from 4 s (48 irreducible k-points) to 6 s (95 irreducible k-points) on 4 vCPUs (AMD EPYC), summing to 15 s.", "Together these used 25 vCPU-minutes."]}}